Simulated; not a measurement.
{"material": "R3m MoS₂(0001) on F-43m CdSe(111)A", "family": "junctions of semiconductors and insulators", "design": {"substrate": "CdSe F-43m", "film": "MoS2 R3m", "fit": 1}, "method": "One abrupt interface between two stoichiometric slabs in vacuum, at 0 K, with the film strained to the substrate. Indices are on the axes of each space group's standard setting. Each crystal was relaxed beforehand in r²SCAN+rVV10 in VASP. The learned potential PET-MAD ranked its faces and endings, and with D3 chose the arrangement, and but for magnetic metals and some other magnets set the film's thinning and inner displacements and each slab's far face, which DFT holds as they are. r²SCAN+rVV10 in our DFT code (PAW, 480 eV, dipole correction) relaxed up to 6 Å on each side of the interface, and the same atoms of each slab alone, for up to three pairs of endings. The values are those of the pair with the highest work of separation less the cost of its two cuts, which is the potential's less what the bare slabs gain in DFT. Band edges are those of the unstrained bulk crystals in HSE06, plus any spin–orbit shift from r²SCAN in VASP, lined up by the atoms' potentials in each slab's middle, and followed to the interface along any field there.", "check_against_measurements": {"summary": "The valence offsets were compared with published measurements on 103 pairs, whatever face was measured, and the conduction offsets on 40, many of them derived from measured gaps. They were 0.91 and 0.93 eV off (root mean square). Half of the valence offsets were within 0.38 eV, but 19 missed by over 1 eV, and the worst by 3.9 eV. Sorted afterwards, those with a face that is said to be made neutral by a partly filled plane, or with a warning of a field, did no better than predicting no change, and those with a gap of over 6 eV were about 1.2 eV off. The work and the dipole are unchecked. About a fifth of the library was added after this comparison: most of its magnets, ordered alloys and semimetals, every crystal of over 24 atoms, and those with Pr, Nd or a noble gas.", "properties": {"valence offset": {"bar": "missed, with a mean error in a change of 0.92 eV, against a bar of 0.35 and 1.76 for predicting no change", "least_change_taken_as_resolved": "0.95 eV"}, "conduction offset": {"bar": "missed, with a mean error in a change of 0.70 eV, against a bar of 0.35 and 1.42 for predicting no change", "least_change_taken_as_resolved": "0.95 eV"}}}, "known_limit": "Our DFT code often warns that a k-mesh, which is shifted off Γ, lacks the crystal's symmetry. For 107 bulk crystals with that warning, the HSE06 gaps were within 0.1 eV of VASP's. Its effect on the slabs is untested.", "warnings": ["Nothing tests how far the two crystals would react in time, or whether this interface could be grown. Other faces, endings or oxygen contents can give very different values."], "caution": "Some of these results are doubtful; see the notes after them.", "substrate": {"formula": "CdSe", "space_group": "F-43m", "lattice_lengths_A": [6.111, 6.111, 6.111], "face": "(111)A", "cells_in_the_ending": 4, "outer_planes_before_relaxing": "Cd₃, Se₄ at 0.9 Å", "on_the_relaxed_bare_face": "each element's outermost atom lies at a depth of 0.0 Å for Cd and 0.0 Å for Se", "hse06_gap_eV": 1.39, "r2scan_rvv10_gap_without_spin_orbit_coupling_eV": 1.01, "spin_orbit_coupling_included": true, "bare_ionisation_energy_eV": 5.53, "bare_electron_affinity_eV": 4.14}, "film": {"formula": "MoS2", "space_group": "R3m", "lattice_lengths_A": [3.178, 3.178, 18.608], "face": "(0001)", "cells_in_the_ending": 1, "outer_planes_before_relaxing": "S, Mo at 1.6 Å", "on_the_relaxed_bare_face": "each element's outermost atom lies at a depth of 0.0 Å for S and 1.5 Å for Mo", "note": "The lattice lengths are the unstrained crystal's, and the bare levels the strained film's.", "hse06_gap_eV": 1.41, "r2scan_rvv10_gap_without_spin_orbit_coupling_eV": 1.02, "spin_orbit_coupling_included": true, "bare_ionisation_energy_eV": 5.87, "bare_electron_affinity_eV": 4.46}, "fit": "7 cells of MoS₂(0001) on 4 of CdSe(111)A, with [1-540] along [10-1], in 64.7 Å² and 140 atoms; the film is strained by +2.8% and +2.8% in the plane and −1.2% along its normal", "values": {"valence_offset_eV": -0.44, "conduction_offset_eV": -0.42, "work_of_separation_J_per_m2": 0.33, "shortest_distance_across_A": 3.19, "interface_dipole_eV": -0.1, "alignment": "staggered (type II), with the lower conduction edge in MoS₂ and the higher valence edge in CdSe"}, "standard_errors": {}, "definitions": {"valence_offset_eV": "The film's valence edge less the substrate's.", "conduction_offset_eV": "The film's conduction edge less the substrate's.", "work_of_separation_J_per_m2": "The energy to part the interface into two relaxed slabs, with the film still strained.", "shortest_distance_across_A": "The shortest distance between an atom of the substrate and one of the film.", "interface_dipole_eV": "How far joining raises the film's levels against the substrate's, from where a common vacuum level puts them."}, "search": ["the learned potential PET-MAD, with D3's dispersion, relaxed 32 placings of 2 pairs of endings, and has a work of separation of 0.36 J/m² for this one", "CdSe(111)A is made neutral by a partly filled outer plane, and ends, before relaxing and in 4 cells of its face, in Cd₃, Se₄ at 0.9 Å", "MoS₂ ends, before relaxing and in one cell of its face, in S, Mo at 1.6 Å"], "other_endings": ["in the same DFT with CdSe ending in Se, Cd₄ at 2.6 Å, which ranks 0.32 J/m² behind: valence offset +0.69 eV, conduction offset +0.71 eV, dipole +0.41 eV and work of separation 0.12 J/m², with a bare ionisation energy of 6.15 eV for CdSe and S–Se nearest across (its joined cell's furthest atom, of Se, moved 2.45 Å; less sure, for states deep in a bare slab's gap, a rearranged joined cell and a rearranged bare slab)"], "bonding": "shortest distance across 3.19 Å (S–Cd, the film's atom first); contacts within 1.17 times their covalent radii and 0.7 Å of both atoms' shortest: none", "structure": {"cell_A": [[8.642, 0.0, 0.0], [-4.321, 7.484, 0.0], [0.0, 0.0, 60.48]], "symbols": "Cd Se Se Se Se Cd Cd Cd Cd Se Se Se Se Cd Cd Cd Cd Se Se Se Se Cd Cd Cd Cd Se Se Se Se Cd Cd Cd Cd Se Se Se Se Cd Cd Cd Cd Se Se Se Se Cd Cd Cd Cd Se Se Se Se Cd Cd Cd S Mo S S Mo S S Mo S S Mo S S Mo S S Mo S S Mo S S Mo S S Mo S S Mo S S Mo S S Mo S S Mo S S Mo S S Mo S S Mo S S Mo S S Mo S S Mo S S Mo S S Mo S S Mo S S Mo S S Mo S S Mo S S Mo S S Mo S S Mo S", "substrate_atoms": 56, "positions_from_the_learned_potential_A": [[6.51, 1.25, 6.79], [2.17, 6.33, 7.82], [4.42, 2.44, 7.82], [-2.16, 6.24, 7.61], [-0.07, 2.45, 7.84], [-4.14, 7.38, 8.8], [-2.15, 3.95, 8.8], [-0.17, 7.38, 8.8], [2.19, 3.74, 8.51], [-4.32, 7.48, 11.42], [-2.16, 3.75, 11.42], [-0.0, 7.48, 11.42], [2.16, 3.74, 11.22], [2.16, 1.25, 12.24], [0.0, 4.99, 12.24], [6.48, 1.25, 12.24], [4.32, 4.99, 12.24], [2.16, 1.25, 14.88], [0.0, 4.99, 14.88], [6.48, 1.25, 14.88], [4.32, 4.99, 14.88], [4.32, 2.49, 15.77], [2.16, 6.24, 15.77], [0.0, 2.49, 15.77], [-2.16, 6.24, 15.77], [4.32, 2.49, 18.41], [2.16, 6.24, 18.41], [0.0, 2.49, 18.41], [-2.16, 6.24, 18.41], [-2.16, 3.74, 19.3], [0.0, -0.0, 19.3], [2.16, 3.74, 19.3], [-0.0, 7.48, 19.3], [-2.16, 3.74, 21.94], [0.0, -0.0, 21.94], [2.16, 3.74, 21.94], [-0.0, 7.48, 21.94], [0.0, 4.99, 22.82], [2.16, 1.25, 22.82], [4.32, 4.99, 22.82], [6.48, 1.25, 22.82], [0.01, 4.98, 25.48], [2.18, 1.23, 25.44], [4.32, 4.99, 25.44], [6.5, 1.25, 25.45], [2.18, 6.25, 26.39], [4.33, 2.49, 26.32], [-2.17, 6.23, 26.38], [0.03, 2.47, 26.39], [2.38, 6.4, 29.01], [4.35, 2.49, 28.96], [-2.37, 6.32, 29.0], [0.07, 2.24, 29.01], [-1.95, 3.8, 29.21], [-0.01, 7.28, 29.25], [2.05, 3.87, 29.24], [-0.39, 6.76, 53.69], [0.23, 4.98, 52.15], [-0.39, 6.76, 50.62], [5.17, 0.7, 47.6], [1.47, 6.41, 46.07], [5.17, 0.7, 44.54], [1.47, 6.41, 41.47], [-0.38, 6.76, 39.94], [1.47, 6.41, 38.41], [-0.4, 6.76, 35.39], [0.22, 4.98, 33.85], [-0.39, 6.78, 32.34], [5.17, 5.69, 53.69], [5.79, 3.91, 52.15], [5.17, 5.69, 50.62], [-2.23, 7.12, 47.6], [-1.62, 5.34, 46.07], [-2.24, 7.12, 44.54], [-1.62, 5.34, 41.47], [5.17, 5.69, 39.94], [-1.62, 5.34, 38.41], [5.15, 5.7, 35.4], [5.77, 3.92, 33.88], [5.15, 5.69, 32.34], [-1.0, 3.56, 53.69], [-0.39, 1.77, 52.15], [-1.01, 3.56, 50.62], [0.24, 4.98, 47.6], [0.85, 3.2, 46.07], [0.23, 4.98, 44.54], [0.85, 3.2, 41.47], [-1.0, 3.56, 39.94], [0.85, 3.2, 38.41], [-1.01, 3.56, 35.39], [-0.4, 1.77, 33.86], [-1.03, 3.56, 32.34], [2.08, 4.62, 53.69], [2.7, 2.84, 52.15], [2.08, 4.62, 50.62], [3.32, 6.05, 47.6], [3.94, 4.27, 46.07], [3.32, 6.05, 44.54], [3.94, 4.27, 41.47], [2.09, 4.63, 39.94], [3.94, 4.27, 38.41], [2.07, 4.63, 35.39], [2.69, 2.83, 33.88], [2.08, 4.6, 32.34], [4.55, 2.49, 53.69], [5.17, 0.7, 52.15], [4.55, 2.49, 50.62], [5.79, 3.91, 47.6], [6.41, 2.13, 46.07], [5.79, 3.91, 44.54], [6.41, 2.13, 41.47], [4.56, 2.49, 39.94], [6.41, 2.13, 38.41], [4.54, 2.49, 35.41], [5.17, 0.71, 33.88], [4.54, 2.49, 32.36], [7.02, 0.35, 53.69], [3.32, 6.05, 52.15], [7.02, 0.35, 50.62], [-0.38, 1.77, 47.6], [-4.09, 7.48, 46.07], [-0.38, 1.77, 44.54], [-4.09, 7.48, 41.47], [7.02, 0.35, 39.94], [-4.09, 7.48, 38.41], [7.02, 0.35, 35.4], [3.31, 6.05, 33.86], [7.01, 0.35, 32.33], [1.47, 1.42, 53.69], [-2.24, 7.12, 52.15], [1.46, 1.42, 50.62], [2.7, 2.84, 47.6], [3.32, 1.06, 46.07], [2.7, 2.84, 44.54], [3.32, 1.06, 41.47], [1.47, 1.42, 39.94], [3.32, 1.06, 38.41], [1.45, 1.41, 35.4], [-2.26, 7.12, 33.86], [1.46, 1.41, 32.33]], "relaxed_positions_A": [[6.51, 1.25, 6.79], [2.17, 6.33, 7.82], [4.42, 2.44, 7.82], [-2.16, 6.24, 7.61], [-0.07, 2.45, 7.84], [-4.14, 7.38, 8.8], [-2.15, 3.95, 8.8], [-0.17, 7.38, 8.8], [2.19, 3.74, 8.51], [-4.32, 7.48, 11.42], [-2.16, 3.75, 11.42], [-0.0, 7.48, 11.42], [2.16, 3.74, 11.22], [2.16, 1.25, 12.24], [0.0, 4.99, 12.24], [6.48, 1.25, 12.24], [4.32, 4.99, 12.24], [2.16, 1.25, 14.88], [0.0, 4.99, 14.88], [6.48, 1.25, 14.88], [4.32, 4.99, 14.88], [4.32, 2.49, 15.77], [2.16, 6.24, 15.77], [0.0, 2.49, 15.77], [-2.16, 6.24, 15.77], [4.32, 2.49, 18.41], [2.16, 6.24, 18.41], [0.0, 2.49, 18.41], [-2.16, 6.24, 18.41], [-2.16, 3.74, 19.3], [0.0, 0.0, 19.3], [2.16, 3.74, 19.3], [0.0, 7.48, 19.3], [-2.16, 3.74, 21.94], [0.0, 0.0, 21.94], [2.16, 3.74, 21.94], [0.0, 7.48, 21.94], [0.0, 4.99, 22.82], [2.16, 1.25, 22.82], [4.32, 4.99, 22.82], [6.48, 1.25, 22.82], [0.01, 4.98, 25.5], [2.18, 1.23, 25.46], [4.32, 4.99, 25.46], [6.51, 1.25, 25.46], [2.19, 6.25, 26.38], [4.34, 2.49, 26.3], [-2.17, 6.23, 26.38], [0.03, 2.46, 26.39], [2.39, 6.39, 29.03], [4.35, 2.49, 28.96], [-2.39, 6.34, 29.03], [0.06, 2.23, 29.03], [-1.96, 3.81, 29.18], [-0.01, 7.29, 29.21], [2.05, 3.85, 29.2], [-0.4, 6.76, 53.71], [0.22, 4.98, 52.18], [-0.4, 6.77, 50.65], [5.16, 0.71, 47.63], [1.46, 6.41, 46.1], [5.16, 0.71, 44.56], [1.46, 6.41, 41.5], [-0.39, 6.77, 39.97], [1.46, 6.41, 38.44], [-0.4, 6.76, 35.39], [0.22, 4.98, 33.86], [-0.39, 6.77, 32.34], [5.16, 5.7, 53.71], [5.78, 3.91, 52.18], [5.16, 5.7, 50.65], [-2.24, 7.12, 47.63], [-1.63, 5.34, 46.1], [-2.25, 7.12, 44.56], [-1.63, 5.34, 41.5], [5.16, 5.7, 39.97], [-1.63, 5.34, 38.44], [5.15, 5.7, 35.4], [5.77, 3.91, 33.88], [5.15, 5.69, 32.34], [-1.01, 3.56, 53.71], [-0.4, 1.78, 52.18], [-1.02, 3.56, 50.65], [0.22, 4.98, 47.63], [0.84, 3.2, 46.1], [0.22, 4.98, 44.56], [0.84, 3.2, 41.5], [-1.01, 3.56, 39.97], [0.84, 3.2, 38.44], [-1.01, 3.56, 35.39], [-0.4, 1.77, 33.86], [-1.03, 3.56, 32.34], [2.07, 4.63, 53.71], [2.69, 2.84, 52.18], [2.07, 4.63, 50.65], [3.31, 6.05, 47.63], [3.93, 4.27, 46.1], [3.31, 6.05, 44.56], [3.93, 4.27, 41.5], [2.08, 4.63, 39.97], [3.93, 4.27, 38.44], [2.06, 4.62, 35.39], [2.69, 2.83, 33.88], [2.07, 4.61, 32.34], [4.54, 2.49, 53.71], [5.16, 0.71, 52.18], [4.54, 2.49, 50.65], [5.78, 3.91, 47.63], [6.4, 2.13, 46.1], [5.78, 3.91, 44.56], [6.4, 2.13, 41.5], [4.55, 2.49, 39.97], [6.4, 2.13, 38.44], [4.54, 2.48, 35.41], [5.16, 0.71, 33.88], [4.54, 2.49, 32.37], [7.01, 0.35, 53.71], [3.31, 6.05, 52.18], [7.01, 0.35, 50.65], [-0.39, 1.78, 47.63], [-4.1, 7.48, 46.1], [-0.39, 1.78, 44.56], [-4.1, 7.48, 41.5], [7.01, 0.35, 39.97], [-4.1, 7.48, 38.44], [7.02, 0.35, 35.39], [3.3, 6.05, 33.86], [7.01, 0.35, 32.33], [1.45, 1.42, 53.71], [-2.25, 7.12, 52.18], [1.45, 1.42, 50.65], [2.69, 2.84, 47.63], [3.31, 1.06, 46.1], [2.69, 2.84, 44.56], [3.31, 1.06, 41.5], [1.46, 1.42, 39.97], [3.31, 1.06, 38.44], [1.45, 1.41, 35.39], [-2.25, 7.12, 33.86], [1.46, 1.41, 32.33]], "largest_force_eV_per_A": 0.03}, "notes_on_the_results": {"warnings": ["CdSe's bare levels, and so the dipole, are those of its partly filled plane, and may be far from a real surface's. So may the line-up, where the crystals hardly bond.", "Alone, the slab of MoS₂ has states deep in its gap, as a face that isn't fully reconstructed does. Its bare levels, the dipole and the work may therefore be far from a real surface's, and so may the line-up where the crystals hardly bond."]}, "run_times": ["structure search with the learned potential PET-MAD and D3 (140 atoms): 228 s on 16 vCPUs (Intel Xeon).", "r²SCAN+rVV10 potentials and edges of a bulk crystal in our DFT code, 2 runs (2 to 3 atoms): 6 to 9 s each on 16 vCPUs (AMD EPYC, Intel Xeon).", "HSE06 band edges of a bulk crystal in our DFT code, 2 runs (2 to 3 atoms): 11 to 17 s each on 16 vCPUs (AMD EPYC, Intel Xeon).", "r²SCAN+rVV10 relaxation of a slab in our DFT code, 6 runs (56 to 140 atoms): 38 to 1,369 s each on 16 vCPUs (Intel Xeon).", "r²SCAN+rVV10 single point of a slab in our DFT code, 5 runs (56 to 140 atoms): 70 to 542 s each on 16 vCPUs (AMD EPYC, Intel Xeon)."]}